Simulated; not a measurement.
{"formula": "B4TeO8", "space_group": "C2/c", "property": "infrared spectrum", "method": {"name": "r²SCAN, from the harmonic vibrations at Γ and the Born charges", "program": "dft", "known_error": "In our tests of r²SCAN on 200 measured infrared and Raman lines of 41 crystals, half of the frequencies were within 1.6% and nine in ten within 7%, soft ones worst, but no intensity was compared with a measurement."}, "notes": ["By symmetry, the optical modes are 19Ag + 20Bg, seen in Raman spectra alone; and 18Au + 18Bu, seen in infrared spectra alone.", "Only a few kinds of bond are examined in naming a mode's motion, so it may also stretch others.", "The lines are at their harmonic, transverse frequencies. Stability away from Γ wasn't calculated. Intensities are areas, averaged over directions and for a mole of the formula as it's written. A relative one has the largest as 100, and is null where symmetry forbids the line. Brackets give the direction of the field that is absorbed. Only the main shares of the kinetic energy are given.", "The values leave out spin–orbit coupling.", "The remaining notes are on the crystal's structure and ground state.", "The gap in r²SCAN is typically 20 to 30% too narrow, by our tests."], "values": {"infrared_active_lines": 36, "strongest_line_cm-1": 886, "its_intensity_km_per_mol": 2816, "total_intensity_km_per_mol": 14975, "highest_polar_longitudinal_frequency_cm-1": 1342, "lines": [{"frequency_cm-1": 86, "symmetry": "Bu (⊥ b)", "relative_intensity": 15, "raman_active": false, "kinetic_energy": "Te 52%, O 36%"}, {"frequency_cm-1": 93, "symmetry": "Bg", "relative_intensity": null, "raman_active": true, "kinetic_energy": "Te 96%"}, {"frequency_cm-1": 125, "symmetry": "Ag", "relative_intensity": null, "raman_active": true, "kinetic_energy": "Te 82%, O 15%"}, {"frequency_cm-1": 147, "symmetry": "Bg", "relative_intensity": null, "raman_active": true, "kinetic_energy": "Te 48%, O 42%"}, {"frequency_cm-1": 185, "symmetry": "Au (∥ b)", "relative_intensity": 3, "raman_active": false, "kinetic_energy": "O 46%, Te 41%"}, {"frequency_cm-1": 204, "symmetry": "Bg", "relative_intensity": null, "raman_active": true, "kinetic_energy": "O 75%, Te 21%"}, {"frequency_cm-1": 208, "symmetry": "Ag", "relative_intensity": null, "raman_active": true, "kinetic_energy": "O 79%, B 18%"}, {"frequency_cm-1": 216, "symmetry": "Bu (⊥ b)", "relative_intensity": 14, "raman_active": false, "kinetic_energy": "O 49%, Te 44%"}, {"frequency_cm-1": 244, "symmetry": "Ag", "relative_intensity": null, "raman_active": true, "kinetic_energy": "O 71%, B 21%"}, {"frequency_cm-1": 252, "symmetry": "Au (∥ b)", "relative_intensity": 0, "raman_active": false, "kinetic_energy": "O 92%"}, {"frequency_cm-1": 262, "symmetry": "Bg", "relative_intensity": null, "raman_active": true, "kinetic_energy": "O 76%"}, {"frequency_cm-1": 275, "symmetry": "Bu (⊥ b)", "relative_intensity": 6, "raman_active": false, "kinetic_energy": "O 84%"}, {"frequency_cm-1": 330, "symmetry": "Ag", "relative_intensity": null, "raman_active": true, "kinetic_energy": "O 97%"}, {"frequency_cm-1": 330, "symmetry": "Au (∥ b)", "relative_intensity": 2, "raman_active": false, "kinetic_energy": "O 86%"}, {"frequency_cm-1": 331, "symmetry": "Bg", "relative_intensity": null, "raman_active": true, "kinetic_energy": "O 86%"}, {"frequency_cm-1": 343, "symmetry": "Bg", "relative_intensity": null, "raman_active": true, "kinetic_energy": "O 79%, B 15%"}, {"frequency_cm-1": 344, "symmetry": "Bu (⊥ b)", "relative_intensity": 1, "raman_active": false, "kinetic_energy": "O 99%"}, {"frequency_cm-1": 372, "symmetry": "Ag", "relative_intensity": null, "raman_active": true, "kinetic_energy": "O 85%"}, {"frequency_cm-1": 375, "symmetry": "Au (∥ b)", "relative_intensity": 0, "raman_active": false, "kinetic_energy": "O 87%"}, {"frequency_cm-1": 403, "symmetry": "Bu (⊥ b)", "relative_intensity": 5, "raman_active": false, "kinetic_energy": "O 89%"}, {"frequency_cm-1": 406, "symmetry": "Au (∥ b)", "relative_intensity": 0, "raman_active": false, "kinetic_energy": "O 86%"}, {"frequency_cm-1": 415, "symmetry": "Ag", "relative_intensity": null, "raman_active": true, "kinetic_energy": "O 89%"}, {"frequency_cm-1": 434, "symmetry": "Bg", "relative_intensity": null, "raman_active": true, "kinetic_energy": "O 84%, B 15%"}, {"frequency_cm-1": 448, "symmetry": "Bg", "relative_intensity": null, "raman_active": true, "kinetic_energy": "O 67%, B 31%"}, {"frequency_cm-1": 465, "symmetry": "Bu (⊥ b)", "relative_intensity": 1, "raman_active": false, "kinetic_energy": "O 93%"}, {"frequency_cm-1": 474, "symmetry": "Au (∥ b)", "relative_intensity": 0, "raman_active": false, "kinetic_energy": "O 87%"}, {"frequency_cm-1": 477, "symmetry": "Ag", "relative_intensity": null, "raman_active": true, "kinetic_energy": "O 80%, B 18%"}, {"frequency_cm-1": 504, "symmetry": "Bu (⊥ b)", "relative_intensity": 17, "raman_active": false, "kinetic_energy": "O 80%, B 15%"}, {"frequency_cm-1": 529, "symmetry": "Bg", "relative_intensity": null, "raman_active": true, "kinetic_energy": "O 82%, B 16%"}, {"frequency_cm-1": 530, "symmetry": "Au (∥ b)", "relative_intensity": 0, "raman_active": false, "kinetic_energy": "O 81%, B 19%"}, {"frequency_cm-1": 535, "symmetry": "Ag", "relative_intensity": null, "raman_active": true, "kinetic_energy": "O 80%, B 20%"}, {"frequency_cm-1": 565, "symmetry": "Bg", "relative_intensity": null, "raman_active": true, "kinetic_energy": "O 85%"}, {"frequency_cm-1": 578, "symmetry": "Ag", "relative_intensity": null, "raman_active": true, "kinetic_energy": "O 90%"}, {"frequency_cm-1": 595, "symmetry": "Au (∥ b)", "relative_intensity": 6, "raman_active": false, "kinetic_energy": "O 83%, B 17%"}, {"frequency_cm-1": 638, "symmetry": "Au (∥ b)", "relative_intensity": 6, "raman_active": false, "kinetic_energy": "O 81%"}, {"frequency_cm-1": 638, "symmetry": "Bu (⊥ b)", "relative_intensity": 2, "raman_active": false, "kinetic_energy": "O 79%, B 21%"}, {"frequency_cm-1": 640, "symmetry": "Ag", "relative_intensity": null, "raman_active": true, "kinetic_energy": "O 51%, B 48%"}, {"frequency_cm-1": 660, "symmetry": "Bu (⊥ b)", "relative_intensity": 9, "raman_active": false, "kinetic_energy": "O 50%, B 48%"}, {"frequency_cm-1": 667, "symmetry": "Bg", "relative_intensity": null, "raman_active": true, "kinetic_energy": "O 55%, B 43%"}, {"frequency_cm-1": 695, "symmetry": "Bu (⊥ b)", "relative_intensity": 30, "raman_active": false, "kinetic_energy": "O 62%, B 37%"}, {"frequency_cm-1": 699, "symmetry": "Bg", "relative_intensity": null, "raman_active": true, "kinetic_energy": "O 66%, B 30%"}, {"frequency_cm-1": 718, "symmetry": "Ag", "relative_intensity": null, "raman_active": true, "kinetic_energy": "O 58%, B 41%"}, {"frequency_cm-1": 721, "symmetry": "Au (∥ b)", "relative_intensity": 0, "raman_active": false, "kinetic_energy": "B 59%, O 41%"}, {"frequency_cm-1": 732, "symmetry": "Ag", "relative_intensity": null, "raman_active": true, "kinetic_energy": "O 51%, B 48%"}, {"frequency_cm-1": 747, "symmetry": "Au (∥ b)", "relative_intensity": 6, "raman_active": false, "kinetic_energy": "O 52%, B 47%"}, {"frequency_cm-1": 760, "symmetry": "Bu (⊥ b)", "relative_intensity": 63, "raman_active": false, "kinetic_energy": "O 55%, B 45%", "motion": "stretches B–O"}, {"frequency_cm-1": 787, "symmetry": "Ag", "relative_intensity": null, "raman_active": true, "kinetic_energy": "O 67%, B 33%", "motion": "stretches B–O"}, {"frequency_cm-1": 804, "symmetry": "Bg", "relative_intensity": null, "raman_active": true, "kinetic_energy": "O 51%, B 49%", "motion": "stretches B–O"}, {"frequency_cm-1": 816, "symmetry": "Bu (⊥ b)", "relative_intensity": 2, "raman_active": false, "kinetic_energy": "O 98%", "motion": "stretches B–O"}, {"frequency_cm-1": 820, "symmetry": "Au (∥ b)", "relative_intensity": 52, "raman_active": false, "kinetic_energy": "B 55%, O 45%", "motion": "stretches B–O"}, {"frequency_cm-1": 826, "symmetry": "Bg", "relative_intensity": null, "raman_active": true, "kinetic_energy": "O 92%", "motion": "stretches B–O"}, {"frequency_cm-1": 841, "symmetry": "Au (∥ b)", "relative_intensity": 0, "raman_active": false, "kinetic_energy": "O 85%"}, {"frequency_cm-1": 861, "symmetry": "Ag", "relative_intensity": null, "raman_active": true, "kinetic_energy": "O 76%, B 24%", "motion": "stretches B–O"}, {"frequency_cm-1": 869, "symmetry": "Bg", "relative_intensity": null, "raman_active": true, "kinetic_energy": "O 61%, B 39%", "motion": "stretches B–O"}, {"frequency_cm-1": 886, "symmetry": "Bu (⊥ b)", "relative_intensity": 100, "raman_active": false, "kinetic_energy": "B 65%, O 35%", "motion": "stretches B–O"}, {"frequency_cm-1": 903, "symmetry": "Au (∥ b)", "relative_intensity": 0, "raman_active": false, "kinetic_energy": "O 62%, B 38%", "motion": "stretches B–O"}, {"frequency_cm-1": 910, "symmetry": "Ag", "relative_intensity": null, "raman_active": true, "kinetic_energy": "B 74%, O 26%", "motion": "stretches B–O"}, {"frequency_cm-1": 913, "symmetry": "Bg", "relative_intensity": null, "raman_active": true, "kinetic_energy": "O 72%, B 28%", "motion": "stretches B–O"}, {"frequency_cm-1": 917, "symmetry": "Bu (⊥ b)", "relative_intensity": 5, "raman_active": false, "kinetic_energy": "B 77%, O 22%", "motion": "stretches B–O"}, {"frequency_cm-1": 934, "symmetry": "Au (∥ b)", "relative_intensity": 6, "raman_active": false, "kinetic_energy": "B 73%, O 26%", "motion": "stretches B–O"}, {"frequency_cm-1": 951, "symmetry": "Bu (⊥ b)", "relative_intensity": 32, "raman_active": false, "kinetic_energy": "O 75%, B 25%", "motion": "stretches B–O"}, {"frequency_cm-1": 953, "symmetry": "Ag", "relative_intensity": null, "raman_active": true, "kinetic_energy": "O 79%, B 21%", "motion": "stretches B–O"}, {"frequency_cm-1": 985, "symmetry": "Bg", "relative_intensity": null, "raman_active": true, "kinetic_energy": "B 75%, O 25%", "motion": "stretches B–O"}, {"frequency_cm-1": 1018, "symmetry": "Ag", "relative_intensity": null, "raman_active": true, "kinetic_energy": "O 52%, B 48%", "motion": "stretches B–O"}, {"frequency_cm-1": 1049, "symmetry": "Au (∥ b)", "relative_intensity": 9, "raman_active": false, "kinetic_energy": "O 54%, B 46%", "motion": "stretches B–O"}, {"frequency_cm-1": 1051, "symmetry": "Bu (⊥ b)", "relative_intensity": 9, "raman_active": false, "kinetic_energy": "B 54%, O 46%", "motion": "stretches B–O"}, {"frequency_cm-1": 1063, "symmetry": "Bg", "relative_intensity": null, "raman_active": true, "kinetic_energy": "B 69%, O 30%", "motion": "stretches B–O"}, {"frequency_cm-1": 1089, "symmetry": "Ag", "relative_intensity": null, "raman_active": true, "kinetic_energy": "B 87%", "motion": "stretches B–O"}, {"frequency_cm-1": 1113, "symmetry": "Au (∥ b)", "relative_intensity": 14, "raman_active": false, "kinetic_energy": "B 83%, O 17%", "motion": "stretches B–O"}, {"frequency_cm-1": 1139, "symmetry": "Bu (⊥ b)", "relative_intensity": 59, "raman_active": false, "kinetic_energy": "B 60%, O 40%", "motion": "stretches B–O"}, {"frequency_cm-1": 1151, "symmetry": "Bu (⊥ b)", "relative_intensity": 4, "raman_active": false, "kinetic_energy": "B 79%, O 21%", "motion": "stretches B–O"}, {"frequency_cm-1": 1172, "symmetry": "Bg", "relative_intensity": null, "raman_active": true, "kinetic_energy": "B 55%, O 45%", "motion": "stretches B–O"}, {"frequency_cm-1": 1202, "symmetry": "Ag", "relative_intensity": null, "raman_active": true, "kinetic_energy": "B 61%, O 39%", "motion": "stretches B–O"}, {"frequency_cm-1": 1202, "symmetry": "Bg", "relative_intensity": null, "raman_active": true, "kinetic_energy": "B 74%, O 26%", "motion": "stretches B–O"}, {"frequency_cm-1": 1213, "symmetry": "Au (∥ b)", "relative_intensity": 53, "raman_active": false, "kinetic_energy": "B 55%, O 45%", "motion": "stretches B–O"}]}, "structure": {"cell": {"a": 15.735, "b": 4.236, "c": 7.444, "beta": 114.77}, "sites": [["B", "8f", 0.1409, 0.1788, 0.492], ["B", "8f", 0.1958, 0.3037, 0.1996], ["Te", "4e", 0, 0.5466, 0.25], ["O", "8f", 0.0487, 0.2698, 0.4795], ["O", "8f", 0.1315, 0.3076, 0.2986], ["O", "8f", 0.1583, 0.1475, 0.0151], ["O", "8f", 0.2158, 0.3544, 0.6646]], "relaxed_in": "r²SCAN", "starting_structure": "a guess, made by putting other elements into another crystal's structure, and relaxing or resizing it with learned potentials"}, "ground_state": {"method": "r²SCAN", "program": "dft", "energy_above_hull_meV_per_atom": 11, "magnetic_order": "none"}, "notes_on_the_results": {"notes": ["The Born charges, as means over directions and each element's atoms, are 2.68 for B, 4.81 for Te and −1.94 for O. A line's dipole needn't follow from the mean Born charges, since their principal values run from 1.75 to 3.24 for B, from 3.43 to 6.05 for Te and from −3.11 to −0.98 for O."]}, "run_times": {"this_property": ["r²SCAN DFPT Γ-point phonons, permittivity and Born charges with their ground state (26 atoms, 48 k-points, further k-points of its own for the field's response): 67 s on 16 vCPUs (Intel Xeon)."]}}